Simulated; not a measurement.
{"formula": "Y2Mn3Al", "space_group": "R-3m", "property": "Bader charges", "method": {"name": "r²SCAN, with Bader's analysis of the density", "program": "our DFT code", "known_error": "In our tests on over 100 crystals, our DFT code's and VASP's mean charges of an element differed by 0.01 e in the median, and by about 0.3 e at most, in perchlorates, where our DFT code's match a calculation with all the electrons."}, "notes": ["A Bader charge is not an oxidation state: in a salt it's usually smaller, and in an alloy it also counts how the atoms share the space.", "Our own script averages the atoms' charges, and gives any maximum of the density on a bond between two like atoms of a non-metal or metalloid to those atoms.", "Electrons between the atoms, as in an electride, count as an atom's unless the density has a maximum there.", "The remaining notes are on the crystal's structure and ground state.", "r²SCAN can give a metal moments that are too large, or that the real one lacks, and can choose the wrong order.", "r²SCAN's large moments on Mn made several metals' volumes over 5% too large in our tests."], "caution": "The crystal's structure or ground state is in some doubt; see the notes after the results.", "structure": {"cell": {"a": 5.552, "c": 13.705}, "sites": [["Y", "6c", 0, 0, 0.3756], ["Mn", "9d", 0.5, 0, 0.5], ["Al", "3a", 0, 0, 0]], "relaxed_in": "r²SCAN", "starting_structure": "a guess, made by putting other elements into a known structure and scaling its cell"}, "values": {"mean_charges_e": {"Y": 1.42, "Mn": -0.72, "Al": -0.68}, "mean_basin_volumes_Å3": {"Y": 17.3, "Mn": 21.7, "Al": 22.1}}, "ground_state": {"method": "r²SCAN", "program": "our DFT code", "energy_above_hull_meV_per_atom": 5, "magnetic_order": "antiferromagnetic"}, "notes_on_the_results": {"notes": ["The remaining notes are on the crystal's structure and ground state.", "A non-collinear magnetic order, of which none was calculated, is likely to be lower.", "In its magnetic order, a distortion strains the crystal by up to 0.9% and shifts atoms by up to 0.09 Å, which is averaged out in the structure that is given."]}, "run_times": {"this_property": ["Our DFT code, r²SCAN single point with Bader charges (12 atoms, 375 k-points, spin-polarised): 63 s on 16 vCPUs (AMD EPYC)."]}}